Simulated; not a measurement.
{"material": "P6/mmm LaCu₂(10-11) on P2₁/c La₂Si₂O₇(001)", "family": "metals on semiconductors and insulators", "design": {"substrate": "La2Si2O7", "film": "LaCu2", "fit": 1}, "method": "One abrupt interface between two stoichiometric slabs in vacuum, at 0 K, with the film strained to the substrate. Indices are on the axes of each space group's standard setting. Each crystal was relaxed beforehand in r²SCAN+rVV10 in VASP. The learned potential PET-MAD ranked its faces and endings, and with D3 chose the arrangement, and but for magnetic metals and some other magnets set the film's thinning and inner displacements and each slab's far face, which DFT holds as they are. r²SCAN+rVV10 in our DFT code (PAW, 480 eV, dipole correction) relaxed up to 6 Å on each side of the interface, and the same atoms of each slab alone, for up to three pairs of endings. The values are those of the pair with the highest work of separation less the cost of its two cuts, which is the potential's less what the bare slabs gain in DFT. Band edges are those of the unstrained bulk crystals in HSE06, plus any spin–orbit shift from r²SCAN in VASP, lined up by the atoms' potentials in each slab's middle, and followed to the interface along any field there.", "check_against_measurements": {"summary": "The barriers were compared with published measurements on 249 pairs, whatever face was measured and with a pair's two barriers related by its measured gap, and were 0.45 eV off for electrons and 0.53 for holes (root mean square), with the largest misses on wide gaps. Their differences between two substrates under one metal beat predicting none, though for electrons only narrowly without the gaps of over 5 eV, but those between two metals on one substrate didn't: they were 0.44 eV off against 0.38, though 70% of those measured at 0.2 eV or more had the right sign. The works were compared with those of 62 pairs, mostly from liquid drops on ceramics or glass and then raised by 28% (the median by which the solid metals' calculated surface energies exceed their liquids' measured surface tensions), and were 0.76 J/m² too high on average, most of all on nitrides, SiC and diamond, and their differences were worse than predicting none (1.04 against 0.54 J/m²). The dipole is unchecked. Where two metals' barriers were calculated to differ by 0.65 eV or more, the measured difference was typically a third of that, so a ranking of metals is the calculation's, and may not hold in real contacts. The 25 electron barriers that were calculated at 0.6 eV or less, with 1.5 eV or more for holes, were 0.5 eV too low on average. About a fifth of the library was added after this comparison: most of its magnets, ordered alloys and semimetals, every crystal of over 24 atoms, and those with Pr, Nd or a noble gas. Eleven electron barriers with those metals, seven of them Cr's, were then 0.77 eV off, or 0.43 without Cr on BN, which was 2.2 eV too low. Three more were stopped unfinished.", "properties": {"electron barrier": {"bar": "missed, with an error in a change of substrate of 0.63 eV, against a bar of 0.40 and 1.31 for predicting no change", "least_change_taken_as_resolved": "0.65 eV"}, "hole barrier": {"bar": "missed, with an error in a change of substrate of 0.80 eV, against a bar of 0.40 and 1.71 for predicting no change", "least_change_taken_as_resolved": "0.8 eV"}}, "failed": {"a barrier's change between two metals on one substrate": "an error of 0.44 eV, against a bar of 0.40 and 0.38 for predicting no change", "work of separation": "an error in a change of 1.04 J/m², against a bar of 0.45 and 0.54 for predicting no change"}}, "known_limit": "Against measurements of liquid metals on crystals with a gap, this method's works of separation did worse than predicting no change. They are those of ideal, clean faces, and can be many times the measured ones, above all on diamond, SiC and nitrides.", "warnings": ["Only those faces of La₂Si₂O₇ that have small cells were tried, so it may have one of lower energy.", "Nothing tests how far the two crystals would react in time, or whether this interface could be grown. Other faces, endings or oxygen contents can give very different values."], "caution": "Some of these results are doubtful; see the notes after them.", "substrate": {"formula": "La2Si2O7", "space_group": "P2_1/c", "lattice_lengths_A": [5.424, 8.746, 14.177], "face": "(001)", "cells_in_the_ending": 1, "outer_planes_before_relaxing": "LaO₂, SiO at 0.9 Å, LaO₂ at 2.1 Å, O₂ at 2.4 Å", "on_the_relaxed_bare_face": "each element's outermost atom lies at a depth of 0.0 Å for O, 0.7 Å for La and 0.7 Å for Si", "hse06_gap_eV": 6.95, "r2scan_rvv10_gap_without_spin_orbit_coupling_eV": 5.57, "spin_orbit_coupling_included": true, "bare_ionisation_energy_eV": 7.99, "bare_electron_affinity_eV": 1.05}, "film": {"formula": "LaCu2", "space_group": "P6/mmm", "lattice_lengths_A": [4.283, 4.283, 3.848], "face": "(10-11)", "cells_in_the_ending": 1, "outer_planes_before_relaxing": "Cu, La at 0.4 Å, Cu at 0.9 Å, Cu at 2.7 Å", "on_the_relaxed_bare_face": "each element's outermost atom lies at a depth of 0.0 Å for Cu and 0.3 Å for La", "note": "The lattice lengths are the unstrained crystal's, and the bare levels the strained film's.", "bare_work_function_eV": 3.17}, "fit": "4 cells of LaCu₂(10-11) on 2 of La₂Si₂O₇(001), with [1-210] along [010], in 94.9 Å² and 192 atoms; the film is strained by +2.1% and +1.5% in the plane and −2.3% along its normal", "values": {"electron_barrier_eV": 2.39, "hole_barrier_eV": 4.56, "work_of_separation_J_per_m2": 1.04, "shortest_distance_across_A": 2.19, "interface_dipole_eV": -0.27}, "standard_errors": {}, "definitions": {"electron_barrier_eV": "The substrate's conduction edge less the Fermi level.", "hole_barrier_eV": "The Fermi level less the substrate's valence edge.", "work_of_separation_J_per_m2": "The energy to part the interface into two relaxed slabs, with the film still strained.", "shortest_distance_across_A": "The shortest distance between an atom of the substrate and one of the film.", "interface_dipole_eV": "How far joining raises the film's levels against the substrate's, from where a common vacuum level puts them."}, "search": ["the learned potential PET-MAD, with D3's dispersion, relaxed 32 placings of 2 pairs of endings, and has a work of separation of 1.14 J/m² for this one", "La₂Si₂O₇ ends, before relaxing and in one cell of its face, in LaO₂, SiO at 0.9 Å, LaO₂ at 2.1 Å, O₂ at 2.4 Å", "LaCu₂ ends, before relaxing and in one cell of its face, in Cu, La at 0.4 Å, Cu at 0.9 Å, Cu at 2.7 Å"], "other_endings": ["in the same DFT with La₂Si₂O₇ ending in LaO, O at 0.4 Å, SiO at 1.2 Å, LaO₂ at 2.4 Å, which ranks 0.19 J/m² behind: electron barrier 2.71 eV, hole barrier 4.24 eV, dipole +0.90 eV and work of separation 1.00 J/m², with a bare ionisation energy of 6.51 eV for La₂Si₂O₇ and La–O nearest across (its joined cell's furthest atom, of Cu, moved 1.20 Å; less sure, for a rearranged joined cell)"], "bonding": "shortest distance across 2.19 Å (Cu–O, the film's atom first); contacts within 1.17 times their covalent radii and 0.7 Å of both atoms' shortest: Cu–O 1.1 per nm² at 2.19 Å, La–O 5.3 per nm² at 2.45–2.63 Å, La–Si 1.1 per nm² at 3.00 Å, Cu–La 3.2 per nm² at 3.04–3.27 Å, La–La 1.1 per nm² at 4.35 Å", "structure": {"cell_A": [[0.0, 8.746, 0.0], [-10.849, 0.0, 0.0], [0.0, 0.0, 46.08]], "symbols": "O O La Si O O La O O O Si Si O O O La O O Si La O O O O La Si O O La O O O Si Si O O O La O O Si La O O O O La Si O O La O O O Si Si O O O La O O Si La O O O O La Si O O La O O O Si Si O O O La O O Si La O O O O La Si O O La O O O Si Si O O O La O O Si La O O O O La Si O O La O O O Si Si O O O La O O Si La O O Cu La Cu Cu La Cu Cu La Cu Cu La Cu Cu La Cu Cu La Cu Cu La Cu Cu La Cu Cu La Cu Cu La Cu Cu La Cu Cu La Cu Cu La Cu Cu La Cu Cu La Cu Cu La Cu Cu La Cu Cu La Cu Cu La Cu Cu La Cu", "substrate_atoms": 132, "positions_from_the_learned_potential_A": [[-4.88, 3.92, 7.51], [-1.93, 3.25, 6.88], [-3.74, 2.15, 7.42], [-1.02, 4.22, 7.83], [-1.37, 5.78, 7.86], [-4.18, 6.98, 9.03], [-1.11, 7.54, 9.12], [-5.33, 1.23, 9.09], [-1.27, 3.62, 9.37], [-2.48, 1.24, 9.33], [-1.14, 2.06, 9.8], [-3.95, 6.64, 10.57], [-2.57, 7.35, 11.08], [-4.01, 5.08, 11.05], [-5.2, 7.45, 11.3], [-3.96, 0.93, 11.34], [-0.9, 1.91, 11.38], [-3.46, 2.87, 12.47], [-3.85, 4.43, 12.54], [-1.22, 7.08, 13.22], [-2.62, 5.11, 13.35], [-5.21, 4.67, 13.42], [-2.7, 0.29, 13.51], [-5.29, 0.74, 13.58], [-1.26, 2.7, 13.71], [-4.05, 0.06, 14.39], [-4.44, 7.25, 14.46], [-1.64, 6.43, 15.52], [-3.93, 5.32, 15.58], [-2.65, 3.1, 15.71], [-3.88, 0.69, 15.89], [-5.24, 3.02, 15.97], [-3.88, 2.23, 16.39], [-1.36, 6.52, 17.1], [-5.42, 5.73, 17.53], [-1.35, 8.06, 17.61], [-2.58, 5.65, 17.79], [-1.31, 3.43, 17.92], [-3.59, 2.32, 17.98], [-0.79, 1.5, 19.04], [-1.18, 8.68, 19.1], [-3.98, 6.04, 19.79], [-5.38, 8.01, 19.92], [-2.54, 8.45, 19.98], [-0.03, 4.08, 20.08], [-2.62, 3.64, 20.15], [-4.01, 1.67, 20.27], [-1.38, 4.28, 20.97], [-1.75, 5.85, 21.07], [-4.3, 6.78, 22.23], [-1.32, 7.81, 22.12], [-5.43, 1.29, 22.27], [-1.25, 3.64, 22.47], [-2.69, 1.39, 22.47], [-1.3, 2.09, 22.96], [-4.09, 6.79, 23.83], [-2.72, 7.56, 24.27], [-4.19, 5.28, 24.45], [-5.29, 7.75, 24.44], [-4.1, 1.3, 24.5], [-1.14, 1.77, 24.51], [-3.96, 3.17, 26.1], [-4.08, 4.79, 26.01], [-1.16, 6.94, 26.18], [-2.86, 5.58, 26.73], [-5.32, 5.43, 26.85], [-10.3, 3.92, 7.51], [-7.35, 3.25, 6.88], [-9.16, 2.15, 7.42], [-6.44, 4.22, 7.83], [-6.8, 5.78, 7.86], [-9.6, 6.98, 9.03], [-6.53, 7.54, 9.12], [-10.75, 1.23, 9.09], [-6.7, 3.62, 9.37], [-7.91, 1.24, 9.33], [-6.56, 2.06, 9.8], [-9.38, 6.64, 10.57], [-8.0, 7.35, 11.08], [-9.43, 5.08, 11.05], [-10.63, 7.45, 11.3], [-9.38, 0.93, 11.34], [-6.32, 1.91, 11.38], [-8.88, 2.87, 12.47], [-9.27, 4.43, 12.54], [-6.65, 7.08, 13.22], [-8.04, 5.11, 13.35], [-10.63, 4.67, 13.42], [-8.12, 0.29, 13.51], [-10.71, 0.74, 13.58], [-6.68, 2.7, 13.71], [-9.48, 0.06, 14.39], [-9.87, 7.25, 14.46], [-7.07, 6.43, 15.52], [-9.35, 5.32, 15.58], [-8.08, 3.1, 15.71], [-9.31, 0.69, 15.89], [-10.67, 3.02, 15.97], [-9.3, 2.23, 16.39], [-6.78, 6.52, 17.1], [-10.84, 5.73, 17.53], [-6.78, 8.06, 17.61], [-8.01, 5.65, 17.79], [-6.73, 3.43, 17.92], [-9.02, 2.32, 17.98], [-6.22, 1.5, 19.04], [-6.61, 8.68, 19.1], [-9.41, 6.04, 19.79], [-10.8, 8.01, 19.92], [-7.96, 8.45, 19.98], [-5.46, 4.08, 20.08], [-8.05, 3.64, 20.15], [-9.44, 1.67, 20.27], [-6.81, 4.3, 20.97], [-7.16, 5.86, 21.07], [-9.72, 6.87, 22.03], [-6.67, 7.83, 22.12], [-0.05, 1.27, 22.25], [-6.65, 3.66, 22.46], [-8.04, 1.36, 22.54], [-6.67, 2.12, 22.98], [-9.49, 6.67, 23.6], [-8.16, 7.47, 24.13], [-9.48, 5.09, 23.98], [-10.72, 7.51, 24.28], [-9.59, 1.08, 24.42], [-6.35, 1.93, 24.54], [-9.31, 2.92, 25.6], [-9.44, 4.5, 25.51], [-6.88, 7.0, 26.15], [-8.22, 5.21, 26.33], [-10.72, 5.06, 26.35], [-7.63, 2.57, 39.2], [-9.84, 0.38, 39.03], [-6.7, 0.38, 38.58], [-4.73, 0.38, 37.0], [-7.03, 2.56, 36.39], [-9.3, 0.38, 36.09], [-7.56, 0.38, 34.31], [-9.84, 2.57, 33.88], [-6.7, 2.57, 33.44], [-5.09, 2.54, 31.48], [-7.26, 0.37, 31.41], [-9.53, 2.62, 30.68], [-7.09, 2.54, 29.38], [-9.43, 4.82, 28.49], [-6.09, 0.32, 28.62], [-2.21, 0.38, 39.2], [-4.42, 6.94, 39.03], [-1.27, 6.94, 38.58], [-10.15, 6.94, 37.0], [-1.61, 0.38, 36.39], [-3.87, 6.94, 36.09], [-2.13, 6.94, 34.31], [-4.42, 0.38, 33.88], [-1.28, 0.38, 33.44], [-10.49, 0.39, 31.49], [-1.97, 7.01, 31.5], [-4.16, 0.37, 30.58], [-1.83, 0.36, 29.15], [-3.98, 2.51, 28.46], [-0.51, 7.05, 29.14], [-7.63, 6.94, 39.2], [-9.84, 4.75, 39.03], [-6.7, 4.75, 38.58], [-4.73, 4.76, 37.0], [-7.03, 6.94, 36.39], [-9.3, 4.76, 36.09], [-7.56, 4.76, 34.31], [-9.84, 6.94, 33.88], [-6.7, 6.94, 33.44], [-5.06, 6.91, 31.54], [-7.3, 4.73, 31.44], [-9.44, 6.97, 30.69], [-7.23, 6.96, 29.34], [-9.36, 0.53, 28.65], [-6.15, 4.74, 28.85], [-2.21, 4.75, 39.2], [-4.42, 2.57, 39.03], [-1.27, 2.57, 38.58], [-10.15, 2.57, 37.0], [-1.61, 4.75, 36.39], [-3.87, 2.57, 36.09], [-2.13, 2.57, 34.31], [-4.42, 4.76, 33.88], [-1.28, 4.76, 33.44], [-10.56, 4.81, 31.44], [-1.95, 2.53, 31.48], [-4.13, 4.69, 30.64], [-1.67, 4.79, 29.56], [-4.01, 6.77, 28.64], [-0.7, 2.56, 29.05]], "relaxed_positions_A": [[-4.88, 3.92, 7.51], [-1.93, 3.25, 6.88], [-3.74, 2.15, 7.42], [-1.02, 4.22, 7.83], [-1.37, 5.78, 7.86], [-4.18, 6.98, 9.03], [-1.11, 7.54, 9.12], [-5.33, 1.23, 9.09], [-1.27, 3.62, 9.37], [-2.48, 1.24, 9.33], [-1.14, 2.06, 9.8], [-3.95, 6.64, 10.57], [-2.57, 7.35, 11.08], [-4.01, 5.08, 11.05], [-5.2, 7.45, 11.3], [-3.96, 0.93, 11.34], [-0.9, 1.91, 11.38], [-3.46, 2.87, 12.47], [-3.85, 4.43, 12.54], [-1.22, 7.08, 13.22], [-2.62, 5.11, 13.35], [-5.21, 4.67, 13.42], [-2.7, 0.29, 13.51], [-5.29, 0.74, 13.58], [-1.26, 2.7, 13.71], [-4.05, 0.06, 14.39], [-4.44, 7.25, 14.46], [-1.64, 6.43, 15.52], [-3.93, 5.32, 15.58], [-2.65, 3.1, 15.71], [-3.88, 0.69, 15.89], [-5.24, 3.02, 15.97], [-3.88, 2.23, 16.39], [-1.36, 6.52, 17.1], [-5.42, 5.73, 17.53], [-1.35, 8.06, 17.61], [-2.58, 5.65, 17.79], [-1.31, 3.43, 17.92], [-3.59, 2.32, 17.98], [-0.79, 1.5, 19.04], [-1.18, 8.68, 19.1], [-3.98, 6.04, 19.79], [-5.38, 8.01, 19.92], [-2.54, 8.45, 19.98], [-0.03, 4.08, 20.08], [-2.62, 3.64, 20.15], [-4.01, 1.67, 20.27], [-1.39, 4.29, 20.98], [-1.76, 5.86, 21.04], [-4.33, 6.72, 22.19], [-1.31, 7.82, 22.14], [-5.45, 1.3, 22.22], [-1.26, 3.66, 22.48], [-2.71, 1.39, 22.46], [-1.32, 2.1, 22.95], [-4.11, 6.74, 23.79], [-2.73, 7.51, 24.2], [-4.2, 5.24, 24.45], [-5.31, 7.7, 24.38], [-4.1, 1.26, 24.55], [-1.14, 1.78, 24.51], [-3.98, 3.15, 26.12], [-4.1, 4.77, 26.02], [-1.19, 6.93, 26.17], [-2.9, 5.57, 26.76], [-5.37, 5.39, 26.86], [-10.3, 3.92, 7.51], [-7.35, 3.25, 6.88], [-9.16, 2.15, 7.42], [-6.44, 4.22, 7.83], [-6.8, 5.78, 7.86], [-9.6, 6.98, 9.03], [-6.53, 7.54, 9.12], [-10.75, 1.23, 9.09], [-6.7, 3.62, 9.37], [-7.91, 1.24, 9.33], [-6.56, 2.06, 9.8], [-9.38, 6.64, 10.57], [-8.0, 7.35, 11.08], [-9.43, 5.08, 11.05], [-10.63, 7.45, 11.3], [-9.38, 0.93, 11.34], [-6.32, 1.91, 11.38], [-8.88, 2.87, 12.47], [-9.27, 4.43, 12.54], [-6.65, 7.08, 13.22], [-8.04, 5.11, 13.35], [-10.63, 4.67, 13.42], [-8.12, 0.29, 13.51], [-10.71, 0.74, 13.58], [-6.68, 2.7, 13.71], [-9.48, 0.06, 14.39], [-9.87, 7.25, 14.46], [-7.07, 6.43, 15.52], [-9.35, 5.32, 15.58], [-8.08, 3.1, 15.71], [-9.31, 0.69, 15.89], [-10.67, 3.02, 15.97], [-9.3, 2.23, 16.39], [-6.78, 6.52, 17.1], [-10.84, 5.73, 17.53], [-6.78, 8.06, 17.61], [-8.01, 5.65, 17.79], [-6.73, 3.43, 17.92], [-9.02, 2.32, 17.98], [-6.22, 1.5, 19.04], [-6.61, 8.68, 19.1], [-9.41, 6.04, 19.79], [-10.8, 8.01, 19.92], [-7.96, 8.45, 19.98], [-5.46, 4.08, 20.08], [-8.05, 3.64, 20.15], [-9.44, 1.67, 20.27], [-6.81, 4.3, 20.98], [-7.17, 5.87, 21.05], [-9.79, 6.79, 22.02], [-6.65, 7.84, 22.13], [-0.06, 1.29, 22.23], [-6.65, 3.68, 22.47], [-8.06, 1.39, 22.54], [-6.66, 2.13, 22.97], [-9.51, 6.64, 23.58], [-8.17, 7.44, 24.06], [-9.5, 5.08, 24.02], [-10.74, 7.51, 24.26], [-9.6, 1.1, 24.43], [-6.32, 1.92, 24.52], [-9.33, 2.92, 25.63], [-9.47, 4.5, 25.55], [-6.91, 7.01, 26.14], [-8.26, 5.22, 26.38], [-10.76, 5.05, 26.38], [-7.5, 2.55, 39.25], [-9.71, 0.37, 39.08], [-6.57, 0.37, 38.63], [-4.6, 0.37, 37.05], [-6.9, 2.55, 36.44], [-9.16, 0.37, 36.14], [-7.43, 0.37, 34.36], [-9.71, 2.56, 33.93], [-6.57, 2.56, 33.49], [-4.96, 2.54, 31.56], [-7.15, 0.38, 31.42], [-9.46, 2.61, 30.71], [-7.13, 2.54, 29.36], [-9.47, 4.85, 28.53], [-6.18, 0.31, 28.58], [-2.08, 0.37, 39.25], [-4.29, 6.93, 39.08], [-1.14, 6.93, 38.63], [-10.02, 6.93, 37.05], [-1.48, 0.36, 36.44], [-3.74, 6.93, 36.14], [-2.0, 6.93, 34.36], [-4.29, 0.37, 33.93], [-1.15, 0.37, 33.49], [-10.35, 0.39, 31.6], [-1.87, 6.97, 31.54], [-4.07, 0.35, 30.69], [-1.85, 0.36, 29.17], [-4.04, 2.44, 28.46], [-0.54, 7.06, 29.14], [-7.5, 6.93, 39.25], [-9.71, 4.74, 39.08], [-6.57, 4.74, 38.63], [-4.6, 4.74, 37.05], [-6.9, 6.92, 36.44], [-9.16, 4.74, 36.14], [-7.43, 4.74, 34.36], [-9.71, 6.93, 33.93], [-6.57, 6.93, 33.49], [-4.96, 6.88, 31.61], [-7.2, 4.71, 31.42], [-9.44, 6.97, 30.74], [-7.27, 6.96, 29.35], [-9.4, 0.53, 28.73], [-6.21, 4.74, 28.77], [-2.08, 4.74, 39.25], [-4.29, 2.55, 39.08], [-1.14, 2.55, 38.63], [-10.02, 2.56, 37.05], [-1.48, 4.74, 36.44], [-3.74, 2.56, 36.14], [-2.0, 2.56, 34.36], [-4.29, 4.74, 33.93], [-1.15, 4.74, 33.49], [-10.47, 4.78, 31.5], [-1.79, 2.52, 31.46], [-4.07, 4.66, 30.66], [-1.69, 4.8, 29.52], [-4.05, 6.78, 28.66], [-0.77, 2.58, 28.92]], "largest_force_eV_per_A": 0.072}, "notes_on_the_results": {"warnings": ["Alone, the slab of La₂Si₂O₇ has rearranged, moving an atom of La by 2.6 Å. Its bare levels are that slab's, and the work is measured against it."]}, "run_times": ["structure search with the learned potential PET-MAD and D3 (192 atoms): 591 s on 16 vCPUs (AMD EPYC).", "r²SCAN+rVV10 potentials and edges of a bulk crystal in our DFT code (44 atoms): 11 s on 16 vCPUs (AMD EPYC).", "HSE06 band edges of a bulk crystal in our DFT code (44 atoms): 19 s on 60 vCPUs (AMD EPYC).", "r²SCAN+rVV10 relaxation of a slab in our DFT code, 6 runs (60 to 192 atoms): 86 to 2,889 s each on 16 vCPUs (AMD EPYC).", "r²SCAN+rVV10 single point of a slab in our DFT code, 2 runs (192 atoms): 288 to 289 s each on 60 vCPUs (Intel Xeon).", "r²SCAN+rVV10 single point of a slab in our DFT code, 3 runs (60 to 132 atoms): 158 to 218 s each on 16 vCPUs (AMD EPYC)."]}